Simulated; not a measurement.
{"series": "Core-level shifts of the host's atoms around an interstitial guest next to an interstitial H in hexagonal La₂O₃", "what_changes": "the guest and the charge, and with them at times the shape or the kind of site", "about": "These values are gathered from the members' own records, and the series may have further members that aren't given here. A pair of members is compared in the methods that have both. The methods disagree on it if two put it in opposite orders, each by more than any stated margin, and it's otherwise too close to tell if one is within that margin. Signs are counted likewise. A percentage is null where the mean size is within the margin. Agreement between methods doesn't show that they're right.", "quantities": [{"quantity": "the O 1s shift of any O that is bonded to H, or else of the defect's own O, or else of the one whose bonds it changes most, or if our count of bonds finds none, of the one within 5.5 Å that has the largest initial-state shift, against its own site in the perfect crystal (or, if it's on none, the mean of the sites), in eV", "methods_and_checks": ["Each is a ΔSCF shift in VASP, with a whole core hole, on r²SCAN's structure in a cell of 120 sites, and is positive for a higher binding energy. A small v is a vacancy. This method missed its lab check: r²SCAN's shifts of hosts' atoms were a mean 56% off those measured for the same bonds at surfaces, at interfaces and in films, mostly too large at charged defects and too small at neutral ones, and its shifts of guests were 89% off. That of Si–H in silicon had the wrong sign, and no metal's line was checked."], "members": [{"member": "H_i–H_i(+2)", "note": "The O is on or near a site of its own, 1.0 Å from the nearest part of the defect, and has 1 H at 0.99 Å, 6 La at 2.64 to 3.05 Å and 1 O at 2.68 Å. The empty site of O is of kind 2 of 2, which has 4 La at 2.37 to 2.45 Å in the perfect crystal.", "r²SCAN": 2.6, "HSE06": 2.64, "PBEsol": 2.36}, {"member": "H_i–H_i(0)", "note": "The O is on or near a site of its own, 2.4 Å from the nearest part of the defect, and has 4 La at 2.33 to 2.46 Å. It was chosen for its initial-state shift.", "r²SCAN": -0.06, "HSE06": -0.06, "PBEsol": -0.05}], "agreement": {"margin": 0.1, "all methods": {"on_each_member's_sign": {"agree": 1, "disagree": 0, "too_close_to_tell": 1}, "on_each_pair's_order": {"agree": 1, "disagree": 0}}, "HSE06 against r²SCAN": {"on_each_member's_sign": {"agree": 1, "disagree": 0, "too_close_to_tell": 1}, "on_each_pair's_order": {"agree": 1, "disagree": 0}, "mean_difference": 0.02, "mean_absolute_difference_as_percent_of_the_mean_size": 1.5, "mean_absolute_difference_in_changes_between_members_as_percent_of_their_mean_size": 1.5}, "PBEsol against r²SCAN": {"on_each_member's_sign": {"agree": 1, "disagree": 0, "too_close_to_tell": 1}, "on_each_pair's_order": {"agree": 1, "disagree": 0}, "mean_difference": -0.115, "mean_absolute_difference_as_percent_of_the_mean_size": 9.4, "mean_absolute_difference_in_changes_between_members_as_percent_of_their_mean_size": 9.4}}}]}